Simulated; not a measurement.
{"reaction": "Cu(iPr-amd) + O → Cu(CH3CH(CH3)NC(CH3)NC(CH3)CH3) + OH", "what": "Abstraction in the gas: O takes H from C.", "abbreviations": {"iPr-amd": "N,N'-diisopropylacetamidinate, C8H17N2"}, "about": "One reaction of two uncharged molecules in the gas. The first is a precursor for atomic layer or chemical vapour deposition, a fragment of one or the product of its earlier exchanges, and the other a co-reactant, etchant, by-product or radical that it may meet. Such reactions run where doses overlap, and are only analogues of those on a surface. The reaction was listed by rule, so the same pair may react faster in another way, and its molecules may never have been made. Each is taken as a monomer, though some, such as BH3 and many of Al's, dimerise. Formulas show which atoms are joined, and no multiple bonds.", "method": {"program": "PySCF 2.15.1, in Gaussian basis sets with density fitting. Elements beyond Kr have scalar-relativistic core potentials, and lighter ones no relativity.", "search": "The learned potential OrbMol-v2 searched each molecule's shapes, conformers and spins. It sought the path from random guesses with the bonds half made, and by drawing the free molecules together, and followed each saddle down on both sides. Isomers of one complex are taken to interconvert freely.", "structures": "The lowest few forms of each molecule and the lowest path's saddles were relaxed in ωB97X-D3(BJ), in def2-TZVP with def2-SVP on C and H. So were that path's intermediates, and the reactants' complex and the deepest one where the potential binds them by over 34 kJ/mol, in one whole spin. That functional also gave the harmonic vibrations (by finite differences), the dipoles, the Mayer bond orders and the Hirshfeld charges, whose free atoms are spherical, spin-restricted Hartree–Fock ones.", "energies": "Single points on those structures in def2-TZVPD, with no counterpoise correction. ωB97M-V is the main method, and each molecule has the spin that is lowest in it. Open shells are unrestricted, and so is a singlet saddle, pair's complex or molecule with a partly filled d shell, where ωB97X-D3(BJ) finds that lower. Those states were tested for stability only in that functional, from which the others start. The d⁰ molecules of Cr, Ru and Os were tested too, unless a doubt says otherwise, but are taken as open shells only where all four functionals prefer that by 8 kJ/mol or more, since exact exchange favours it. Other singlet molecules are restricted and untested. r²SCAN has no exact exchange, and usually puts barriers too low. Spin–orbit coupling is left out, but for the levels of free O, OH and halogen atoms, which are from separate first-order PBE0 runs in our DFT code.", "thermal_terms": "Ideal gases at 1 bar, of rigid rotors with unscaled harmonic vibrations, each in one conformer. The entropy of modes under about 100 cm⁻¹ is damped by Grimme's formula. All the methods share these terms.", "rates": "Transition-state theory from the free reactants over each saddle, with Eckart's tunnelling. That is in series with their meeting, as hard spheres 5 Å across, and with the products' parting, by detailed balance with such a meeting (or for a single product, with its falling apart at kT/h). They're forward rates, in the limit of high pressure, with any complex in a steady state. An error of 10 kJ/mol changes one eightfold at 300 °C. The shared entropies' error can be tenfold too, and isn't in the spread."}, "known_errors": ["Against measurements on small molecules, ωB97M-V missed three of our five marks. Its reaction enthalpies are off by 7 kJ/mol on average (8%) in 27 cases with no transition metal, which passed, and by 20 (24%) in 14 with one, which missed. Its 16 rates of abstraction are off threefold on average, which passed. Its 12 other rates are off twentyfold, and their changes between like cases by 106%, which missed. The worst are its only two of transition metals: Ti(NMe2)4 with NH3 is ten million times too slow, for no known reason, and Fe(CO)4 with H2, which changes spin, 20,000 times too fast. Its 20 activation energies are off by 7 kJ/mol (42%), which missed. In that order CCSD(T), which lacks that Ti case, is off by 6%, 16%, elevenfold, eightfold and 21%. Four more cases have no calculated rate. Nearly all the rates are of silanes and germanes, and none is of Mo, W, Ru, Rh or Ir, nor of an exchange between centres, a silylation, an addition to an oxo or a transfer of O.", "In 47 random cases with a rate, most of them small, a separate search from other random starts gave one over ten times higher in 1 (2%), by 300,000 times, and over ten times lower in 2.", "DFT refines only the potential's lowest saddle for a stage, unless that fails. "], "molecules": {"Cu(iPr-amd)": {"spin": "singlet", "reacting_bonds": ["C–H 1.11 Å, order 0.90"], "charges_e": ["Cu +0.36", "C -0.01"], "dipole_D": 0.46, "symmetry_number": 2}, "O": {"spin": "triplet", "dipole_D": 0.0, "symmetry_number": 1}, "Cu(CH3CH(CH3)NC(CH3)NC(CH3)CH3)": {"spin": "doublet", "charges_e": ["Cu +0.34"], "dipole_D": 2.29, "symmetry_number": 1}, "OH": {"spin": "doublet", "reacting_bonds": ["O–H 0.98 Å, order 0.99"], "charges_e": ["O -0.17"], "dipole_D": 1.75, "symmetry_number": 1}}, "reaction_enthalpy_at_298_K_kJ_mol": {"ωB97M-V": -86.7, "PW6B95-D3(BJ)": -100.2, "PBE0-D3(BJ)": -106.3, "r²SCAN-D4": -143.3, "range": "56.6 kJ/mol, 52% of their mean size", "signs": "agree"}, "of_which_zero_point_kJ_mol": -11.5, "reaction_entropy_at_298_K_J_mol_K": 25.0, "ωB97M-V_reaction_free_energy_at_1_bar_kJ_mol": {"100 °C": -96.5, "200 °C": -99.9, "300 °C": -103.4, "400 °C": -107.1}, "paths": [{"whole_spin": "triplet", "tries": 208, "path": "The lowest found. A lower one may exist.", "stages": [{"saddle_between": "the reactants' complex and the products' complex, by descents on the potential, whose saddle is like this one", "imaginary_mode_cm-1": "1553i", "enthalpy_over_the_free_reactants_at_298_K_kJ_mol": {"ωB97M-V": -160.8, "PW6B95-D3(BJ)": -179.5, "PBE0-D3(BJ)": -191.7, "r²SCAN-D4": -257.6, "range": "96.8 kJ/mol, 49% of their mean size", "signs": "agree"}, "of_which_zero_point_kJ_mol": -8.5, "entropy_at_298_K_J_mol_K": -135.8, "parting": ["C–H 1.27 Å, order 0.59"], "forming": ["O–H 1.32 Å, order 0.38"], "other_bonds_between_the_two": ["Cu–O 1.80 Å, order 0.96"], "charge_on_the_first_reactants_atoms_e": 0.44, "spin_on_them": 1.28, "structure_Å": "Cu 0.00 0.00 0.00; C -1.82 1.89 -2.79; H -2.02 2.93 -2.51; H -1.36 1.88 -3.79; H -2.77 1.34 -2.85; C -0.90 1.24 -1.79; N -0.30 0.08 -1.96; C -0.40 -0.74 -3.16; H -1.33 -0.50 -3.70; C 0.79 -0.45 -4.09; H 0.81 0.61 -4.38; H 0.73 -1.06 -5.00; H 1.73 -0.68 -3.57; C -0.46 -2.20 -2.75; H -1.32 -2.39 -2.09; H -0.54 -2.86 -3.63; H 0.46 -2.48 -2.20; N -0.55 1.81 -0.61; C -1.41 2.29 0.43; H -1.15 1.43 1.33; C -0.91 3.60 1.03; H -1.44 3.83 1.96; H -1.06 4.43 0.32; H 0.17 3.53 1.24; C -2.91 2.22 0.21; H -3.44 2.40 1.15; H -3.25 2.99 -0.51; H -3.21 1.23 -0.17; O -0.47 0.36 1.70"}], "lowest_complexes_found": [{"what": "the products' complex", "enthalpy_over_the_free_reactants_at_298_K_kJ_mol": {"ωB97M-V": -340.8, "PW6B95-D3(BJ)": -359.2, "PBE0-D3(BJ)": -368.1, "r²SCAN-D4": -417.4, "range": "76.6 kJ/mol, 21% of their mean size", "signs": "agree"}, "entropy_at_298_K_J_mol_K": -103.4, "parting": ["C–H 4.59 Å, order 0.00"], "forming": ["O–H 0.96 Å, order 0.95"], "other_bonds_between_the_two": ["Cu–O 1.78 Å, order 1.06"], "charge_on_the_first_reactants_atoms_e": 0.49, "spin_on_them": 1.85}, {"what": "the reactants' complex", "enthalpy_over_the_free_reactants_at_298_K_kJ_mol": {"ωB97M-V": -249.8, "PW6B95-D3(BJ)": -256.8, "PBE0-D3(BJ)": -267.3, "r²SCAN-D4": -326.4, "range": "76.6 kJ/mol, 28% of their mean size", "signs": "agree"}, "entropy_at_298_K_J_mol_K": -110.7, "parting": ["C–H 1.11 Å, order 0.91"], "forming": ["O–H 5.40 Å, order 0.00"], "other_bonds_between_the_two": ["Cu–O 1.76 Å, order 1.12"], "charge_on_the_first_reactants_atoms_e": 0.36, "spin_on_them": 0.86}]}], "rates": {"°C": [100, 200, 300, 400], "log10_rate_constant_cm3_per_molecule_and_s": {"ωB97M-V": [-9.2, -9.2, -9.1, -9.1], "PW6B95-D3(BJ)": [-9.2, -9.2, -9.1, -9.1], "PBE0-D3(BJ)": [-9.2, -9.2, -9.1, -9.1], "r²SCAN-D4": [-9.2, -9.2, -9.1, -9.1], "range": [0.0, 0.0, 0.0, 0.0]}, "ωB97M-V_log10_chance_per_collision": [0.0, 0.0, 0.0, 0.0], "ωB97M-V_limited_at_300_°C_by": "the reactants' meeting, so this is only a ceiling, and the need to line up can make the real rate far lower", "ωB97M-V_tunnelling_factor_at_the_highest_saddle": [1.0, 1.0, 1.0, 1.0]}, "doubts": ["Some of these results are doubtful; see the notes after them."], "notes_on_the_results": {"doubts": ["Its highest saddle lies below the free reactants in electronic energy, where transition-state theory overstates the rate. No barrier was sought on the way into the complex before it.", "At 100 °C and 1 bar a complex's free energy in ωB97M-V is 205 kJ/mol under both the free reactants' and the products'. So once collisions have cooled it the pair can be held there, and the products may come far more slowly than this rate, which counts only free reactants."]}, "run_times": ["search over shapes, conformers and spins, with the learned potential OrbMol-v2, 2 runs (27 to 28 atoms): 116 to 272 s each on 16 vCPUs (AMD EPYC).", "ωB97X-D3(BJ) relaxations and vibrations, and single points in four functionals, in PySCF, 2 runs (27 to 28 atoms): 2,602 to 7,462 s each on 16 vCPUs (AMD EPYC, Intel Xeon).", "ωB97X-D3(BJ) relaxations and vibrations, and single points in four functionals, in PySCF, 2 runs (1 to 2 atoms): 5 to 7 s each on 4 vCPUs (AMD EPYC).", "search over shapes, conformers and spins, with the learned potential OrbMol-v2 (2 atoms): 9 s on 4 vCPUs (Intel Xeon).", "search for a reaction's path, with the learned potential OrbMol-v2, 2 runs (29 atoms): 639 to 852 s each on 16 vCPUs (Intel Xeon).", "ωB97X-D3(BJ) saddle search and vibrations, and single points in four functionals, in PySCF (29 atoms): 4,312 s on 16 vCPUs (Intel Xeon).", "ωB97X-D3(BJ) relaxation of a complex, its vibrations, and single points in four functionals, in PySCF, 2 runs (29 atoms): 4,850 to 7,055 s each on 16 vCPUs (AMD EPYC)."]}